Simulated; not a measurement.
{"formula": "Ba3Rh2H12", "space_group": "P-3m1", "property": "effective masses", "method": {"name": "r²SCAN without spin–orbit coupling or phonons, as the bare bands' conductivity masses, averaged over each edge's carriers at 300 K", "program": "The DFT code and BoltzTraP2 26.3.1"}, "notes": ["A carrier's mass is the harmonic mean over directions.", "The distance to the next band is the least at one k-point, among the states within 0.1 eV of the edge.", "The remaining notes are on the crystal's structure and ground state.", "The gap in r²SCAN is typically 20 to 30% too narrow, by our tests."], "caution": "Some of these results are doubtful; see the notes after them.", "structure": {"cell": {"a": 5.466, "c": 8.887}, "sites": [["Ba", "1a", 0, 0, 0], ["Ba", "2d", "1/3", "2/3", 0.3598], ["Rh", "2d", "1/3", "2/3", 0.7593], ["H", "6i", 0.1872, 0.8128, 0.6528], ["H", "6i", 0.4723, 0.5277, 0.8703]], "relaxed_in": "r²SCAN", "starting_structure": "a guess, made by putting other elements into another crystal's structure, and relaxing or resizing it with learned potentials"}, "values": {"electron_mass_mₑ": 1.0, "electron_masses_by_direction_mₑ": {"in the ab plane": 1.0, "along c": 1.1}, "electron_density_of_states_mass_mₑ": 3.0, "effective_density_of_conduction_states_at_300_K_per_cm3": 1.3e+20, "conduction_bottom_at": "M", "distance_to_the_next_conduction_band_eV": 0.75, "hole_mass_mₑ": 8.8, "hole_masses_by_direction_mₑ": {"in the ab plane": 13, "along c": 5.3}, "hole_density_of_states_mass_mₑ": 12, "effective_density_of_valence_states_at_300_K_per_cm3": 1.1e+21, "valence_top_at": "L", "distance_to_the_next_valence_band_eV": 0.0}, "ground_state": {"method": "r²SCAN", "program": "dft", "energy_above_hull_meV_per_atom": 0, "magnetic_order": "none"}, "notes_on_the_results": {"on_the_method": {"known_error": "We have no test on bands as narrow as its holes', whose masses depend strongly on the functional, and whose real carriers often hop as small polarons."}}, "run_times": {"this_property": ["r²SCAN single point with band energies (17 atoms, 75 k-points, bands at 38 k-points): 9 s on 4 vCPUs (AMD EPYC).", "r²SCAN single point with band energies, 4 runs (17 atoms, 75 k-points): from 7 s (bands at 215 k-points) to 11 s (bands at 320 k-points) on 16 vCPUs, summing to 35 s.", "BoltzTraP2, band interpolation and Boltzmann transport (17 atoms, 11 bands, 468 irreducible k-points): 7 s on 4 vCPUs (AMD EPYC).", "Together these used 10 vCPU-minutes."]}}